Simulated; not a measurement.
{"formula": "La2Ir2Te", "space_group": "P6_3/mmc", "property": "Bader charges", "method": {"name": "r²SCAN+rVV10, with Bader's analysis of the density", "program": "our DFT code", "known_error": "In our tests on over 100 crystals, our DFT code's and VASP's mean charges of an element differed by 0.01 e in the median, and by about 0.3 e at most, in perchlorates, where our DFT code's match a calculation with all the electrons."}, "notes": ["A Bader charge is not an oxidation state: in a salt it's usually smaller, and in an alloy it also counts how the atoms share the space.", "Our own script averages the atoms' charges, and gives any maximum of the density on a bond between two like atoms of a non-metal or metalloid to those atoms.", "Electrons between the atoms, as in an electride, count as an atom's unless the density has a maximum there.", "The values leave out spin–orbit coupling."], "structure": {"cell": {"a": 4.37, "c": 16.53}, "sites": [["La", "4e", 0, 0, 0.115], ["Ir", "4f", "1/3", "2/3", 0.5017], ["Te", "2c", "1/3", "2/3", 0.25]], "relaxed_in": "r²SCAN+rVV10", "starting_structure": "a guess, made by putting other elements into another crystal's structure, and relaxing or resizing it with learned potentials"}, "values": {"mean_charges_e": {"La": 1.65, "Ir": -1.03, "Te": -1.26}, "mean_basin_volumes_Å3": {"La": 22.3, "Ir": 24.1, "Te": 43.9}}, "ground_state": {"method": "r²SCAN+rVV10", "program": "our DFT code", "energy_above_hull_meV_per_atom": 3, "magnetic_order": "none"}, "run_times": {"this_property": ["Our DFT code, r²SCAN+rVV10 single point with Bader charges (10 atoms, 363 k-points): 36 s on 4 vCPUs (AMD EPYC)."]}}